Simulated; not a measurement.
{"property": "nucleation of a metal on a surface: a small cluster, flat against heaped", "metal": "Mg", "atoms": 3, "substrate": "Si(100)-(2×1), with one H on each dimer atom", "series": ["Mg clusters on Si(100)-(2×1), with one H on each dimer atom, by the number of atoms", "Clusters of 3 atoms on Si(100)-(2×1), with one H on each dimer atom, by the metal", "Clusters of 3 Mg atoms, by the substrate"], "slab": "The slab was cut from the bulk crystal, with 7 atomic layers and an H-capped back. The lowest 2 layers and their H are held. Its cell has 80 atoms. This is the flat monohydride, whereas a wafer that was last cleaned in HF is rougher and richer in H.", "method": "Plane-wave PAW DFT, with a dipole correction, a 2×2 k-mesh shifted off Γ and 0.03 eV of Gaussian smearing, from which the energies are extrapolated to none. r²SCAN+rVV10 (cutoff 510 eV) chose the structures. PBEsol (510 eV) and rev-vdW-DF2 (510 eV) relaxed those again wherever they give a value, with no wider search. All are on r²SCAN+rVV10's lattice. In the DFT code each final energy had a search for lower electronic states with collinear spins, which doesn't try every magnetic order. There is no spin–orbit, zero-point or thermal term, and no vibrations were calculated. The free atom is in each method's lowest state, which needn't be the real atom's.", "search": "The learned potentials PET-MAD-S v1.6.0 and PET-OMat-S v1.0.0 (with D3) and a third one relaxed 434 random, grown and altered starts, some of them as deep as the lone adatom, and any that split or came within 4.3 Å of its periodic image was dropped. r²SCAN+rVV10 at 450 eV on a 1×1 k-mesh shifted off Γ began to relax 27 of their low structures, and went on with 11, of which 4 had the full settings. A potential also chose some of the relaxations' steps, but every structure here ends on DFT's own forces (at most 0.06 eV/Å, or 0.08 in the other relaxed methods).", "definitions": "A cluster is heaped if an atom sits on top of others, or stands over 1.2 Å above one and clearly further from the slab, so an upright one counts. Any other is called flat, and can be tilted, puckered or even three-dimensional. Either may be a saddle. One under which a bond of the slab has parted counts apart, as reacted. Reactions, alloying and defects weren't searched for. But for their difference, the energies are of the lower of flat and heaped, and a positive binding is a gain.", "known_errors": "This method missed our own marks against measurements. In r²SCAN+rVV10, dimers' binding on metals had a median error of 47% (0.09 eV; always guessing the measured median gives 34%), too strong in 6 of 14, with the right sign in 10 of 11 changes over 0.1 eV. Lone atoms' binding, nearly all on metals, had a median error of 26% (0.53 eV; always guessing the measured median gives 15%), too strong in 21 of 26, with the right sign in 48 of 62 changes over 0.1 eV. Whether the flat cluster of six is the lower gave the observed wetting in 50 of 59 pairs, and wrongly said 'wets' in 9 and 'does not wet' in 0, while guessing that metals alone are wetted gets 50. No nitride, silica or passivated face was among these. A search of twice the effort from another seed, on 25 random pairs of this sort, ended over 0.1 eV lower for 8 of 129 structures and as much higher for 1 (by at most 1.2 eV, or 11% of that one's binding against free atoms). It found 6 forms that the first hadn't, and missed 3. With a denser mesh (and a metal one layer thicker) or a wider sheet, the binding per atom of 12 clusters of four against free atoms moved by at most 0.09 eV (2%). Heaped less flat moved by at most 0.11 eV (10% of its mean size), but for one case whose new search missed the lowest heap, by 2.0 eV.", "doubts": ["Some of these results are doubtful; see the notes after them."], "energies_eV": {"heaped less flat, for the whole cluster (positive if flat is lower)": {"r²SCAN+rVV10": 0.0, "PBEsol": 0.22, "rev-vdW-DF2": -0.05}, "binding per atom, against lone adatoms": {"r²SCAN+rVV10": 0.25, "PBEsol": 0.23, "rev-vdW-DF2": 0.15}, "binding of the last atom, against a lone adatom": {"r²SCAN+rVV10": 0.4, "PBEsol": 0.37, "rev-vdW-DF2": 0.26}, "energy per atom over the bulk metal": {"r²SCAN+rVV10": 1.28, "PBEsol": 0.99, "rev-vdW-DF2": 0.97}, "binding per atom, against free atoms": {"r²SCAN+rVV10": 0.53, "PBEsol": 0.72, "rev-vdW-DF2": 0.4}}, "agreement_on_the_sign": {"heaped less flat, for the whole cluster (positive if flat is lower)": "too close to tell, as a value is within 0.05 eV of zero", "binding per atom, against lone adatoms": "all 3 methods agree"}, "structures_in_r²SCAN+rVV10": {"surface_cell_ang": [[10.87, 0.0], [0.0, 10.87]], "flat": {"shape": "a line", "raised_atoms": 0, "distances_between_neighbours_ang": [3.06, 3.06], "each_atom's_nearest_in_the_slab_ang": ["Si 2.94, Si 2.94, H 3.10, H 3.10, H 3.13, H 3.13", "H 2.72, H 2.73, Si 2.94, Si 2.94", "H 2.70, H 2.71, Si 2.94, Si 2.94"], "heights_over_the_clean_slab's_highest_atom_but_H_ang": [0.98, 0.87, 0.86], "largest_move_of_a_slab_atom_but_H_ang": 0.17, "bader_charge_e": 2.0, "atoms'_Hirshfeld_moments_muB": [0.0, 0.0, 0.0], "moment_of_the_cell_muB": 0.0, "highest_filled_and_lowest_empty_level_on_the_mesh_from_the_vacuum_eV": [-3.64, -3.26], "binding_within_the_cluster_lifted_off_and_frozen_eV": 0.2, "binding_of_that_frozen_cluster_to_the_slab_eV": 1.4, "distance_to_its_periodic_image_ang": 7.8, "atoms_from_its_middle_ang": ["Mg 0.00 0.00 0.08", "Mg -2.16 -2.16 -0.04", "Mg 2.16 2.16 -0.04"], "nearest_slab_atoms_ang": ["H -0.31 3.08 0.56", "H 3.08 -0.31 0.56", "H -3.04 0.35 0.56", "H 0.35 -3.04 0.56", "Si -4.07 -1.27 -2.07", "Si -1.27 -4.07 -2.07", "Si 1.30 4.10 -2.07", "Si 4.10 1.30 -2.07", "Si 1.46 -1.43 -2.04", "Si -1.43 1.46 -2.04", "Si -0.62 3.35 -0.88", "Si 3.35 -0.62 -0.88", "Si -3.31 0.65 -0.88", "Si 0.65 -3.32 -0.88"]}, "heaped": {"shape": "planar", "raised_atoms": 1, "distances_between_neighbours_ang": [3.1, 3.1, 3.11], "each_atom's_nearest_in_the_slab_ang": ["H 2.83, H 2.83, Si 3.04, Si 3.04, H 3.15, H 3.15", "H 3.28", "H 2.84, H 2.84, Si 3.05, Si 3.05, H 3.15, H 3.15"], "heights_over_the_clean_slab's_highest_atom_but_H_ang": [1.09, 3.78, 1.1], "largest_move_of_a_slab_atom_but_H_ang": 0.1, "bader_charge_e": 1.19, "atoms'_Hirshfeld_moments_muB": [0.0, 0.0, 0.0], "moment_of_the_cell_muB": 0.0, "highest_filled_and_lowest_empty_level_on_the_mesh_from_the_vacuum_eV": [-3.98, -3.4], "binding_within_the_cluster_lifted_off_and_frozen_eV": 0.6, "binding_of_that_frozen_cluster_to_the_slab_eV": 1.0, "distance_to_its_periodic_image_ang": 8.9, "atoms_from_its_middle_ang": ["Mg -1.10 -1.10 -0.90", "Mg -0.01 0.00 1.79", "Mg 1.10 1.10 -0.89"], "nearest_slab_atoms_ang": ["H -1.66 1.65 -0.52", "H 1.66 -1.66 -0.52", "Si 0.08 -2.77 -3.15", "Si -2.77 0.07 -3.15", "Si -0.07 2.77 -3.15", "Si 2.77 -0.08 -3.15", "H 1.24 4.23 -0.57", "H 4.24 1.23 -0.57", "H -4.23 -1.24 -0.57", "H -1.23 -4.24 -0.57", "Si -1.94 1.93 -1.97", "Si 1.94 -1.94 -1.97"]}}, "lone_adatom": {"binding_against_the_free_atom_eV": {"r²SCAN+rVV10": 0.29, "PBEsol": 0.49, "rev-vdW-DF2": 0.24}, "in_r²SCAN+rVV10": {"each_atom's_nearest_in_the_slab_ang": ["H 2.95, H 2.95, H 2.95, H 2.95, Si 3.02, Si 3.02"], "heights_over_the_clean_slab's_highest_atom_but_H_ang": [1.11], "largest_move_of_a_slab_atom_but_H_ang": 0.07, "bader_charge_e": 0.61, "atoms'_Hirshfeld_moments_muB": [0.0], "moment_of_the_cell_muB": 0.0, "highest_filled_and_lowest_empty_level_on_the_mesh_from_the_vacuum_eV": [-4.2, -3.46]}}, "free_atom's_unpaired_electrons": {"r²SCAN+rVV10": 0.0, "PBEsol": 0.0, "rev-vdW-DF2": 0.0, "HSE06+D3(BJ)": 0.0}, "bulk_metal_cohesive_energy_eV": {"r²SCAN+rVV10": 1.82, "PBEsol": 1.72, "rev-vdW-DF2": 1.37}, "clean_slab_in_r²SCAN+rVV10": {"band_edges_from_the_vacuum_on_a_2x2_mesh_through_Gamma_eV": [-5.19, -3.77]}, "other_runs": "Those of the lone adatom, the clean slab and the other references are in this pair's record of two atoms, and each smaller cluster's in its own.", "notes_on_the_results": {"doubts": ["The lone adatom is only metastable. A separate search found one that stretches or opens a bond of the surface, and is more strongly bound by 0.47 eV in r²SCAN+rVV10 (62% of its binding) and 0.17 eV in rev-vdW-DF2 (41% of its binding).", "The program questioned the state or energy of the lone adatom in HSE06+D3(BJ) (dispersion_reference_change)."]}, "run_times": ["relaxations with a learned potential, and not DFT, 4 runs (83 atoms): 1 to 12 s each on one shared H100.", "search for a cluster's structures on the learned potential PET-MAD-S v1.6.0 (83 atoms): 266 s on 8 vCPUs (Intel Xeon).", "search for a cluster's structures on the learned potential PET-OMat-S v1.0.0 (83 atoms): 196 s on 8 vCPUs (Intel Xeon).", "r²SCAN+rVV10 points of a first look at a cluster, in the DFT code, 6 runs (83 atoms): 10 to 18 s each on one H100.", "r²SCAN+rVV10 points of a first look at a cluster (first steps chosen on PET-MAD-S v1.6.0, corrected to them), in the DFT code, 8 runs (83 atoms): 17 to 39 s each on one H100.", "r²SCAN+rVV10 points of a first look at a cluster (first steps chosen on PET-OMat-S v1.0.0, corrected to them), in the DFT code, 13 runs (83 atoms): 16 to 32 s each on one H100.", "r²SCAN+rVV10 points that relax a cluster, in the DFT code, 2 runs (83 atoms): 10 to 11 s each on one H100.", "r²SCAN+rVV10 points that relax a cluster (first steps chosen on PET-MAD-S v1.6.0, corrected to them), in the DFT code, 3 runs (83 atoms): 14 to 28 s each on one H100.", "r²SCAN+rVV10 points that relax a cluster (first steps chosen on PET-OMat-S v1.0.0, corrected to them), in the DFT code, 3 runs (83 atoms): 17 to 29 s each on one H100.", "r²SCAN+rVV10 points that relax a cluster, with the search for lower states, in the DFT code (83 atoms): 17 s on one H100.", "r²SCAN+rVV10 points that relax a cluster, with the search for lower states (first steps chosen on PET-OMat-S v1.0.0, corrected to them), in the DFT code, 2 runs (83 atoms): 21 to 36 s each on one H100.", "r²SCAN+rVV10 points that relax a cluster, with the search for lower states (first steps chosen on PET-MAD-S v1.6.0, corrected to them), in the DFT code (83 atoms): 22 s on one H100.", "search for a cluster's structures at the lone adatom's depth, on the learned potential PET-MAD-S v1.6.0, 2 runs (83 atoms): 105 to 106 s each on 16 vCPUs (Intel Xeon).", "search for a cluster's structures at the lone adatom's depth, on the learned potential PET-OMat-S v1.0.0, 2 runs (83 atoms): 59 to 66 s each on 16 vCPUs (AMD EPYC).", "PBEsol points that relax a cluster, with the search for lower states, in the DFT code (83 atoms): 12 s on one H100.", "rev-vdW-DF2 points that relax a cluster, with the search for lower states, in the DFT code (83 atoms): 27 s on one H100.", "r²SCAN+rVV10 single points of a cluster lifted off its slab, with the search for lower states, in the DFT code, 2 runs (3 atoms): 10 to 11 s each on one H100.", "PBEsol points that relax a cluster, with the search for lower states (first steps chosen on PET-MAD-S v1.6.0, corrected to them), in the DFT code (83 atoms): 20 s on one H100.", "rev-vdW-DF2 points that relax a cluster, with the search for lower states (first steps chosen on PET-MAD-S v1.6.0, corrected to them), in the DFT code (83 atoms): 21 s on one H100."]}